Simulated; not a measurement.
{"formula": "Ba2Cu3Si5", "space_group": "Ibam", "property": "Bader charges", "method": {"name": "r²SCAN, with Bader's analysis of the density", "program": "our DFT code", "known_error": "In our tests on over 100 crystals, our DFT code's and VASP's mean charges of an element differed by 0.01 e in the median, and by about 0.3 e at most, in perchlorates, where our DFT code's match a calculation with all the electrons."}, "notes": ["Sites are numbered by element in the order of the structure's list, and are given only where an element's atoms differ by 0.05 e or more.", "A Bader charge is not an oxidation state: in a salt it's usually smaller, and in an alloy it also counts how the atoms share the space.", "Our own script averages the atoms' charges, and gives any maximum of the density on a bond between two like atoms of a non-metal or metalloid to those atoms.", "Electrons between the atoms, as in an electride, count as an atom's unless the density has a maximum there."], "structure": {"cell": {"a": 10.423, "b": 12.151, "c": 6.007}, "sites": [["Ba", "8j", 0.2467, 0.3761, 0], ["Cu", "4a", 0, 0, 0.25], ["Cu", "8j", 0.1142, 0.6288, 0], ["Si", "4b", 0.5, 0, 0.25], ["Si", "8g", 0, 0.2443, 0.25], ["Si", "8j", 0.1257, 0.1238, 0]], "relaxed_in": "r²SCAN", "starting_structure": "a guess, made by putting other elements into a known structure and scaling its cell"}, "values": {"mean_charges_e": {"Ba": 1.2, "Cu": -0.27, "Si": -0.32}, "charges_of_unlike_sites_e": {"Cu1": -0.13, "Cu2": -0.34, "Si1": -0.23, "Si2": -0.2, "Si3": -0.48}, "mean_basin_volumes_Å3": {"Ba": 23.5, "Cu": 15.7, "Si": 19.2}}, "ground_state": {"method": "r²SCAN", "program": "our DFT code", "energy_above_hull_meV_per_atom": 81, "magnetic_order": "none"}, "notes_on_the_results": {"notes": ["The remaining notes are on the crystal's structure and ground state.", "The crystal's relaxation began in space group C2/c with 20 atoms in the primitive cell, and ended within 0.03 Å of the higher symmetry of space group Ibam."]}, "run_times": {"this_property": ["Our DFT code, r²SCAN single point with Bader charges (20 atoms, 224 k-points): 20 s on 16 vCPUs (AMD EPYC)."]}}